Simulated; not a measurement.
{"material": "P6₃/mmc MoSe₂(0001) on Pbcm PbO(100)", "family": "junctions of semiconductors and insulators", "design": {"substrate": "PbO", "film": "MoSe2", "fit": 1}, "method": "One abrupt interface between two stoichiometric slabs in vacuum, at 0 K, with the film strained to the substrate. Indices are on the axes of each space group's standard setting. Each crystal was relaxed beforehand in r²SCAN+rVV10 in VASP. The learned potential PET-MAD ranked its faces and endings, and with D3 chose the arrangement, and but for magnetic metals and some other magnets set the film's thinning and inner displacements and each slab's far face, which DFT holds as they are. r²SCAN+rVV10 in our DFT code (PAW, 480 eV, dipole correction) relaxed up to 6 Å on each side of the interface, and the same atoms of each slab alone, for up to three pairs of endings. The values are those of the pair with the highest work of separation less the cost of its two cuts, which is the potential's less what the bare slabs gain in DFT. Band edges are those of the unstrained bulk crystals in HSE06, plus any spin–orbit shift from r²SCAN in VASP, lined up by the atoms' potentials in each slab's middle, and followed to the interface along any field there.", "check_against_measurements": {"summary": "The valence offsets were compared with published measurements on 103 pairs, whatever face was measured, and the conduction offsets on 40, many of them derived from measured gaps. They were 0.91 and 0.93 eV off (root mean square). Half of the valence offsets were within 0.38 eV, but 19 missed by over 1 eV, and the worst by 3.9 eV. Sorted afterwards, those with a face that is said to be made neutral by a partly filled plane, or with a warning of a field, did no better than predicting no change, and those with a gap of over 6 eV were about 1.2 eV off. The work and the dipole are unchecked. About a fifth of the library was added after this comparison: most of its magnets, ordered alloys and semimetals, every crystal of over 24 atoms, and those with Pr, Nd or a noble gas.", "properties": {"valence offset": {"bar": "missed, with a mean error in a change of 0.92 eV, against a bar of 0.35 and 1.76 for predicting no change", "least_change_taken_as_resolved": "0.95 eV"}, "conduction offset": {"bar": "missed, with a mean error in a change of 0.70 eV, against a bar of 0.35 and 1.42 for predicting no change", "least_change_taken_as_resolved": "0.95 eV"}}}, "warnings": ["Nothing tests how far the two crystals would react in time, or whether this interface could be grown. Other faces, endings or oxygen contents can give very different values."], "substrate": {"formula": "PbO", "space_group": "Pbcm", "lattice_lengths_A": [5.915, 5.502, 4.724], "face": "(100)", "cells_in_the_ending": 1, "outer_planes_before_relaxing": "Pb₂, O₂ at 0.6 Å, O₂ at 2.2 Å, Pb₂ at 2.7 Å", "on_the_relaxed_bare_face": "each element's outermost atom lies at a depth of 0.0 Å for Pb and 0.6 Å for O", "hse06_gap_eV": 2.9, "r2scan_rvv10_gap_without_spin_orbit_coupling_eV": 2.45, "spin_orbit_coupling_included": true, "bare_ionisation_energy_eV": 5.44, "bare_electron_affinity_eV": 2.54}, "film": {"formula": "MoSe2", "space_group": "P6_3/mmc", "lattice_lengths_A": [3.31, 3.31, 13.126], "face": "(0001)", "cells_in_the_ending": 1, "outer_planes_before_relaxing": "Se, Mo at 1.7 Å", "on_the_relaxed_bare_face": "each element's outermost atom lies at a depth of 0.0 Å for Se and 1.7 Å for Mo", "note": "The lattice lengths are the unstrained crystal's, and the bare levels the strained film's.", "hse06_gap_eV": 1.4, "r2scan_rvv10_gap_without_spin_orbit_coupling_eV": 1.0, "spin_orbit_coupling_included": true, "bare_ionisation_energy_eV": 5.19, "bare_electron_affinity_eV": 3.79}, "fit": "6 cells of MoSe₂(0001) on 2 of PbO(100), with [1-100] along [010], in 52.0 Å² and 136 atoms; the film is strained by −4.0% and −4.9% in the plane and +2.7% along its normal", "values": {"valence_offset_eV": 0.47, "conduction_offset_eV": -1.03, "work_of_separation_J_per_m2": 0.35, "shortest_distance_across_A": 3.7, "interface_dipole_eV": 0.21, "alignment": "straddling (type I), with the lower conduction edge in MoSe₂ and the higher valence edge in MoSe₂"}, "standard_errors": {}, "definitions": {"valence_offset_eV": "The film's valence edge less the substrate's.", "conduction_offset_eV": "The film's conduction edge less the substrate's.", "work_of_separation_J_per_m2": "The energy to part the interface into two relaxed slabs, with the film still strained.", "shortest_distance_across_A": "The shortest distance between an atom of the substrate and one of the film.", "interface_dipole_eV": "How far joining raises the film's levels against the substrate's, from where a common vacuum level puts them."}, "search": ["the learned potential PET-MAD, with D3's dispersion, relaxed 32 placings, and has a work of separation of 0.36 J/m² for this one", "PbO ends, before relaxing and in one cell of its face, in Pb₂, O₂ at 0.6 Å, O₂ at 2.2 Å, Pb₂ at 2.7 Å", "MoSe₂ ends, before relaxing and in one cell of its face, in Se, Mo at 1.7 Å"], "other_endings": [], "bonding": "shortest distance across 3.70 Å (Se–Pb, the film's atom first); contacts within 1.17 times their covalent radii and 0.7 Å of both atoms' shortest: none", "structure": {"cell_A": [[0.0, 5.502, 0.0], [-9.448, 0.0, 0.0], [0.0, 0.0, 61.44]], "symbols": "Pb Pb O O O O Pb Pb Pb Pb O O O O Pb Pb Pb Pb O O O O Pb Pb Pb Pb O O O O Pb Pb Pb Pb O O O O Pb Pb Pb Pb O O O O Pb Pb Pb Pb O O O O Pb Pb Pb Pb O O O O Pb Pb Se Mo Se Se Mo Se Se Mo Se Se Mo Se Se Mo Se Se Mo Se Se Mo Se Se Mo Se Se Mo Se Se Mo Se Se Mo Se Se Mo Se Se Mo Se Se Mo Se Se Mo Se Se Mo Se Se Mo Se Se Mo Se Se Mo Se Se Mo Se Se Mo Se Se Mo Se Se Mo Se Se Mo Se", "substrate_atoms": 64, "positions_from_the_learned_potential_A": [[-1.17, 2.79, 6.89], [-3.53, 5.42, 6.89], [-1.17, 4.98, 7.45], [-3.53, 3.23, 7.46], [-3.53, 0.49, 9.04], [-1.17, 2.22, 9.05], [-3.53, 2.67, 9.61], [-1.17, 0.04, 9.61], [-1.18, 2.81, 12.82], [-3.54, 5.44, 12.82], [-1.18, 5.0, 13.39], [-3.54, 3.25, 13.39], [-3.54, 0.5, 14.98], [-1.18, 2.25, 14.98], [-3.54, 2.69, 15.55], [-1.18, 0.06, 15.55], [-1.18, 2.81, 18.74], [-3.54, 5.44, 18.74], [-1.18, 5.0, 19.31], [-3.54, 3.25, 19.31], [-3.54, 0.5, 20.9], [-1.18, 2.25, 20.9], [-3.54, 2.69, 21.47], [-1.18, 0.06, 21.47], [-1.19, 2.79, 24.69], [-3.55, 5.44, 24.69], [-1.19, 4.97, 25.24], [-3.55, 3.25, 25.23], [-3.55, 0.5, 26.84], [-1.19, 2.23, 26.84], [-3.55, 2.69, 27.41], [-1.19, 0.03, 27.41], [-5.89, 2.79, 6.89], [-8.25, 5.42, 6.89], [-5.89, 4.98, 7.45], [-8.25, 3.23, 7.46], [-8.26, 0.49, 9.04], [-5.89, 2.22, 9.05], [-8.25, 2.67, 9.61], [-5.89, 0.04, 9.61], [-5.9, 2.81, 12.82], [-8.27, 5.44, 12.82], [-5.9, 5.0, 13.39], [-8.27, 3.25, 13.39], [-8.27, 0.5, 14.98], [-5.9, 2.25, 14.98], [-8.27, 2.69, 15.55], [-5.9, 0.06, 15.55], [-5.9, 2.81, 18.74], [-8.27, 5.44, 18.74], [-5.9, 5.0, 19.31], [-8.27, 3.25, 19.31], [-8.27, 0.5, 20.9], [-5.9, 2.25, 20.9], [-8.27, 2.69, 21.47], [-5.9, 0.06, 21.47], [-5.91, 2.78, 24.69], [-8.27, 5.43, 24.69], [-5.91, 4.97, 25.23], [-8.27, 3.25, 25.24], [-8.27, 0.49, 26.84], [-5.91, 2.23, 26.84], [-8.27, 2.68, 27.41], [-5.91, 0.03, 27.4], [-3.49, 3.19, 54.55], [-1.92, 4.11, 52.84], [-3.49, 3.19, 51.14], [-1.92, 4.1, 47.82], [-3.49, 3.18, 46.11], [-1.92, 4.1, 44.4], [-3.49, 3.19, 41.07], [-1.91, 4.11, 39.36], [-3.49, 3.19, 37.65], [-1.91, 4.1, 34.33], [-3.48, 3.17, 32.64], [-1.91, 4.09, 30.93], [-6.64, 3.19, 54.55], [-5.07, 4.11, 52.84], [-6.64, 3.19, 51.14], [-5.07, 4.1, 47.82], [-6.64, 3.18, 46.11], [-5.07, 4.1, 44.4], [-6.64, 3.19, 41.07], [-5.06, 4.11, 39.36], [-6.64, 3.19, 37.65], [-5.06, 4.1, 34.33], [-6.63, 3.18, 32.64], [-5.05, 4.1, 30.94], [-5.06, 0.44, 54.55], [-3.49, 1.36, 52.84], [-5.07, 0.44, 51.14], [-3.49, 1.35, 47.82], [-5.07, 0.43, 46.11], [-3.49, 1.35, 44.4], [-5.06, 0.43, 41.07], [-3.49, 1.35, 39.36], [-5.06, 0.43, 37.65], [-3.48, 1.34, 34.34], [-5.06, 0.43, 32.63], [-3.48, 1.34, 30.93], [-0.34, 3.19, 54.55], [-8.22, 4.11, 52.84], [-0.34, 3.19, 51.14], [-8.22, 4.1, 47.82], [-0.34, 3.18, 46.11], [-8.22, 4.1, 44.4], [-0.34, 3.19, 41.07], [-8.21, 4.11, 39.36], [-0.34, 3.19, 37.65], [-8.21, 4.1, 34.34], [-0.33, 3.18, 32.64], [-8.21, 4.11, 30.93], [-8.21, 0.44, 54.55], [-6.64, 1.36, 52.84], [-8.22, 0.44, 51.14], [-6.64, 1.35, 47.82], [-8.22, 0.43, 46.11], [-6.64, 1.35, 44.4], [-8.21, 0.43, 41.07], [-6.64, 1.35, 39.36], [-8.21, 0.43, 37.65], [-6.63, 1.35, 34.34], [-8.21, 0.44, 32.64], [-6.63, 1.36, 30.93], [-1.91, 0.44, 54.55], [-0.34, 1.36, 52.84], [-1.92, 0.44, 51.14], [-0.34, 1.35, 47.82], [-1.92, 0.43, 46.11], [-0.34, 1.35, 44.4], [-1.91, 0.43, 41.07], [-0.34, 1.35, 39.36], [-1.91, 0.43, 37.65], [-0.33, 1.35, 34.34], [-1.91, 0.43, 32.63], [-0.33, 1.35, 30.93]], "relaxed_positions_A": [[-1.17, 2.79, 6.89], [-3.53, 5.42, 6.89], [-1.17, 4.98, 7.45], [-3.53, 3.23, 7.46], [-3.53, 0.49, 9.04], [-1.17, 2.22, 9.05], [-3.53, 2.67, 9.61], [-1.17, 0.04, 9.61], [-1.18, 2.81, 12.82], [-3.54, 5.44, 12.82], [-1.18, 5.0, 13.39], [-3.54, 3.25, 13.39], [-3.54, 0.5, 14.98], [-1.18, 2.25, 14.98], [-3.54, 2.69, 15.55], [-1.18, 0.06, 15.55], [-1.18, 2.81, 18.74], [-3.54, 5.44, 18.74], [-1.18, 5.0, 19.31], [-3.54, 3.25, 19.31], [-3.54, 0.5, 20.9], [-1.18, 2.25, 20.9], [-3.54, 2.69, 21.47], [-1.18, 0.06, 21.47], [-1.19, 2.8, 24.71], [-3.55, 5.44, 24.7], [-1.19, 4.98, 25.28], [-3.55, 3.25, 25.27], [-3.55, 0.5, 26.86], [-1.19, 2.24, 26.86], [-3.55, 2.69, 27.43], [-1.19, 0.05, 27.43], [-5.89, 2.79, 6.89], [-8.25, 5.42, 6.89], [-5.89, 4.98, 7.45], [-8.25, 3.23, 7.46], [-8.26, 0.49, 9.04], [-5.89, 2.22, 9.05], [-8.25, 2.67, 9.61], [-5.89, 0.04, 9.61], [-5.9, 2.81, 12.82], [-8.27, 5.44, 12.82], [-5.9, 5.0, 13.39], [-8.27, 3.25, 13.39], [-8.27, 0.5, 14.98], [-5.9, 2.25, 14.98], [-8.27, 2.69, 15.55], [-5.9, 0.06, 15.55], [-5.9, 2.81, 18.74], [-8.27, 5.44, 18.74], [-5.9, 5.0, 19.31], [-8.27, 3.25, 19.31], [-8.27, 0.5, 20.9], [-5.9, 2.25, 20.9], [-8.27, 2.69, 21.47], [-5.9, 0.06, 21.47], [-5.91, 2.8, 24.71], [-8.27, 5.43, 24.71], [-5.91, 4.98, 25.27], [-8.27, 3.25, 25.28], [-8.27, 0.48, 26.87], [-5.91, 2.24, 26.86], [-8.27, 2.67, 27.43], [-5.91, 0.05, 27.43], [-3.48, 3.17, 54.47], [-1.91, 4.09, 52.76], [-3.49, 3.17, 51.06], [-1.91, 4.08, 47.74], [-3.48, 3.16, 46.03], [-1.91, 4.08, 44.32], [-3.48, 3.16, 40.99], [-1.91, 4.09, 39.28], [-3.48, 3.17, 37.57], [-1.91, 4.1, 34.3], [-3.48, 3.17, 32.59], [-1.9, 4.09, 30.88], [-6.63, 3.17, 54.47], [-5.06, 4.09, 52.76], [-6.63, 3.17, 51.06], [-5.06, 4.08, 47.74], [-6.63, 3.16, 46.03], [-5.06, 4.08, 44.32], [-6.63, 3.16, 40.99], [-5.05, 4.09, 39.28], [-6.63, 3.17, 37.57], [-5.05, 4.1, 34.3], [-6.63, 3.18, 32.59], [-5.05, 4.09, 30.88], [-5.06, 0.42, 54.47], [-3.48, 1.34, 52.76], [-5.06, 0.42, 51.06], [-3.48, 1.33, 47.74], [-5.06, 0.41, 46.03], [-3.48, 1.33, 44.32], [-5.05, 0.41, 40.99], [-3.48, 1.33, 39.28], [-5.05, 0.41, 37.57], [-3.48, 1.34, 34.3], [-5.05, 0.43, 32.59], [-3.48, 1.34, 30.87], [-0.33, 3.17, 54.47], [-8.21, 4.09, 52.76], [-0.34, 3.17, 51.06], [-8.21, 4.08, 47.74], [-0.34, 3.16, 46.03], [-8.21, 4.08, 44.32], [-0.33, 3.16, 40.99], [-8.2, 4.09, 39.28], [-0.33, 3.17, 37.57], [-8.2, 4.1, 34.3], [-0.33, 3.18, 32.59], [-8.2, 4.11, 30.89], [-8.21, 0.42, 54.47], [-6.63, 1.34, 52.76], [-8.21, 0.42, 51.06], [-6.63, 1.33, 47.74], [-8.21, 0.41, 46.03], [-6.63, 1.33, 44.32], [-8.2, 0.41, 40.99], [-6.63, 1.33, 39.28], [-8.2, 0.41, 37.57], [-6.63, 1.35, 34.3], [-8.2, 0.43, 32.59], [-6.63, 1.35, 30.88], [-1.91, 0.42, 54.47], [-0.34, 1.34, 52.76], [-1.91, 0.42, 51.06], [-0.33, 1.33, 47.74], [-1.91, 0.41, 46.03], [-0.34, 1.33, 44.32], [-1.9, 0.41, 40.99], [-0.33, 1.33, 39.28], [-1.91, 0.41, 37.57], [-0.33, 1.35, 34.3], [-1.9, 0.42, 32.59], [-0.33, 1.35, 30.88]], "largest_force_eV_per_A": 0.047}, "notes_on_the_results": {"warnings": ["In the slab of MoSe₂, the elements' potentials have shifted from the bulk's by amounts that differ by 0.28 eV, and their mean places its edges."]}, "run_times": ["structure search with the learned potential PET-MAD and D3 (136 atoms): 230 s on 16 vCPUs (AMD EPYC).", "r²SCAN+rVV10 potentials and edges of a bulk crystal in our DFT code, 2 runs (6 to 8 atoms): 3 to 5 s each on 16 vCPUs (AMD EPYC).", "HSE06 band edges of a bulk crystal in our DFT code, 2 runs (6 to 8 atoms): 5 to 9 s each on 16 vCPUs (AMD EPYC).", "r²SCAN+rVV10 relaxation of a slab in our DFT code, 3 runs (64 to 136 atoms): 49 to 400 s each on 16 vCPUs (AMD EPYC).", "r²SCAN+rVV10 single point of a slab in our DFT code, 3 runs (64 to 136 atoms): 20 to 239 s each on 16 vCPUs (AMD EPYC, Intel Xeon)."]}